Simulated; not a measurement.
{"property": "local vibrational modes of a defect", "host": "zinc-blende GaAs", "formula": "GaAs", "defect": "B on a site of Ga paired with a vacancy of Ga", "symbol": "B_Ga–v_Ga", "charge": "-1", "space_group_of_the_host": "F-43m", "series": ["Local modes of B on a site of Ga paired with another defect, in zinc-blende GaAs", "Local modes of B_Ga–v_Ga in zinc-blende GaAs, by charge", "Local modes of B_Ga–v_Ga(-1) across hosts"], "method": "Every value is calculated by DFT, and not measured, in the plane-wave PAW program VASP 6.6.1, and is in the meta-GGA r²SCAN unless it's under another method's name. The cell has 64 sites, on the lattice of r²SCAN in our DFT code, with a shifted 2×2×2 k-mesh, a cutoff of 500 eV and the PAW files As_GW, B_GW and Ga_d_GW. Its charge has a uniform background, and its forces no correction for that. Each run began with a rough one in PBEsol, from neutral atoms, whose mismatch in charge can set off a BRMIX warning there. The form and spin that it starts from were the lowest at this charge in HSE06, in a search of many sites, shapes and spins in our DFT code, on an earlier build, in which this charge is stable for some Fermi levels. That leaves out states whose carrier spreads into the host's bands. Such a search misses a lower form in about 4% of cases. r²SCAN relaxed that start, and moved the light atom (B#1) by ±0.02 Å along three axes. The other force constants began as the perfect supercell's in r²SCAN, with guessed springs for new bonds. Those that a local mode needs were then calculated, by further moves along it, until at least 95% of it lay along calculated moves. That analysis is by our own code. To compare methods, r²SCAN, the screened hybrid HSE06 and the GGAs PBEsol and RPBE were each set to relax the defect in a cell of 64 sites with one k-point, and to move it there along the highest of those modes, up to three (only the highest of a degenerate set), allowing for a small change in their shape. All keep that one lattice. Each method's own would change its values. There is no dispersion term, spin–orbit coupling, temperature or zero-point expansion of the lattice.", "lab_check": "For modes of heavier atoms, r²SCAN passed a check against 45 measured lines in semiconductors, with none in an oxide. It found no mode for one. Its harmonic values of the rest were 2.0% off on average and 9% at worst, and its changes between defects in one host were 8% off, with the right sign in 269 of the 270 that were over 3%. HSE06 was about 2% off, and PBEsol and RPBE 3 to 4% too low. Over both H and heavier atoms, 45 isotope shifts were 4.6% off. Most of the measured lines were read in abstracts, reviews and tables, and no mode in a gap of the host's bands was among them.", "known_error": "No larger cell was tried in this host. In silicon, a cell of this size with this k-mesh mostly gave wavenumbers up to 3% lower than one of 216 sites, and another structure for H beside Pt or Ag. Harder PAW files at 950 eV changed 115 defects' modes by 0.5% on average and 7% at most. Moving every atom changed three defects' by at most 0.2%. A mode near a band's edge can count as local in one cell and not in another, and one can be missed if it's weakly localised, above all in a gap, or if it lies mostly on a displaced neighbour. Under 1,000 cm⁻¹ HSE06's values, which come from its forces, are now and then rough. ", "definitions": "A local mode here lies outside the perfect crystal's phonon bands (over 1% above their top, or in a gap and 2.5% clear of them), and has at least 30% of its kinetic energy on the light atoms and their neighbours. The defect's other atoms may have modes of their own, which are given apart, and only where they were calculated and lie over 2% above the bands. The point group is that of the atoms within about 3 Å of the defect, to 0.05 Å. Modes that it makes degenerate are given as one, at their mean, since the cell's shape and its k-points can split them, and can lower the point group too. Wavenumbers are harmonic unless they're called anharmonic, and are for each element's commonest isotope. Whether a mode shows in infrared absorption or Raman scattering isn't calculated. A light atom's force constants and own wavenumbers are with every other atom held, along its three principal axes, and aren't lines of a spectrum. Its quartiles are those of the wavenumbers among which its kinetic energy along that axis is shared once all atoms move. Inside the host's bands these are rough, since they rest mostly on the perfect crystal's force constants, and are no sharp lines. A small v is a vacancy.", "structure_in_r²SCAN": {"shape": "One B lies on a 4-fold site of Ga, with 4 As at 2.14 to 2.19 Å. A 4-fold site of Ga is empty, 4.03 Å from the B.", "point_group": "Cs", "atoms_Å": {"B#1": "0.000 0.000 0.000", "As#2": "-1.278 1.278 -1.148", "As#3": "1.257 -1.258 -1.253", "As#4": "-1.266 -1.248 1.273", "As#5": "1.247 1.265 1.274"}, "largest_force_left_eV/Å": 0.008}, "electrons_in_r²SCAN": {"net_spin_μB": 2, "moments_in_the_atoms'_spheres_μB": {"As#2": 0.17}, "least_gap_within_one_spin_at_the_k_point_eV": 0.39, "energies_of_other_net_spins_above_it_unrelaxed_with_64_sites_and_one_k_point_eV": {"0 μB, with every electron paired (opposed spins weren't tried, and may lie lower)": 0.2, "4 μB": 1.74}}, "top_of_the_host's_phonon_bands_in_r²SCAN": "285 cm⁻¹, from the force constants of a perfect cell of 216 sites. Those lack the long-range field of the longest longitudinal optical waves, which may lie higher, or in a gap. Without that field a gap among the optical bands can also close, and a mode in it then isn't listed.", "local_modes": [{"r²SCAN_wavenumber_cm⁻¹": 499, "degeneracy": 1, "lies": "75% above the host's phonon bands", "motion": "It mainly stretches As#2–B#1.", "shares_of_its_kinetic_energy": {"B#1": 0.94, "As#2": 0.04}, "moves_for_a_longest_of_1": {"B#1": "0.66 -0.66 0.36", "As#2": "-0.05 0.05 -0.04"}, "changes_of_bonds_with_those_moves": {"B#1–As#2": 1.06, "B#1–As#3": -0.58, "B#1–As#5": -0.22, "B#1–As#4": -0.21}, "direction_of_B#1's_move": "14° from a ⟨111⟩ direction", "isotopes_in_r²SCAN": [{"change": "¹⁰B in place of ¹¹B at B#1", "wavenumber_cm⁻¹": 522, "shift_cm⁻¹": 22.7}], "by_method_with_64_sites_and_one_k_point_cm⁻¹": {"r²SCAN": 503, "HSE06": 524, "PBEsol": 508, "RPBE": 520}, "methods'_range_as_%_of_their_mean": 4.1}, {"r²SCAN_wavenumber_cm⁻¹": 474, "degeneracy": 1, "lies": "66% above the host's phonon bands", "shares_of_its_kinetic_energy": {"B#1": 0.93, "As#5": 0.02, "As#4": 0.02}, "moves_for_a_longest_of_1": {"B#1": "-0.70 -0.71 -0.02", "As#4": "0.04 0.04 -0.02", "As#5": "0.04 0.04 0.02"}, "changes_of_bonds_with_those_moves": {"B#1–As#5": 0.88, "B#1–As#4": -0.86}, "direction_of_B#1's_move": "1° from a ⟨110⟩ direction", "isotopes_in_r²SCAN": [{"change": "¹⁰B in place of ¹¹B at B#1", "wavenumber_cm⁻¹": 496, "shift_cm⁻¹": 21.6}], "by_method_with_64_sites_and_one_k_point_cm⁻¹": {"r²SCAN": 483, "HSE06": 516, "PBEsol": 487, "RPBE": 503}, "methods'_range_as_%_of_their_mean": 6.6}, {"r²SCAN_wavenumber_cm⁻¹": 470, "degeneracy": 1, "lies": "65% above the host's phonon bands", "shares_of_its_kinetic_energy": {"B#1": 0.93, "As#3": 0.03}, "moves_for_a_longest_of_1": {"B#1": "-0.27 0.24 0.93", "As#3": "0.04 -0.03 -0.05"}, "changes_of_bonds_with_those_moves": {"B#1–As#2": 0.21, "B#1–As#3": 0.9, "B#1–As#5": -0.56, "B#1–As#4": -0.61}, "direction_of_B#1's_move": "21° from a ⟨100⟩ direction", "isotopes_in_r²SCAN": [{"change": "¹⁰B in place of ¹¹B at B#1", "wavenumber_cm⁻¹": 491, "shift_cm⁻¹": 21.4}], "by_method_with_64_sites_and_one_k_point_cm⁻¹": {"r²SCAN": 480, "HSE06": 504, "PBEsol": 480, "RPBE": 493}, "methods'_range_as_%_of_their_mean": 4.9}], "light_atoms_in_r²SCAN": [{"atom": "B#1", "neighbours_Å": {"As#2": 2.141, "As#3": 2.175, "As#5": 2.186, "As#4": 2.186}, "principal_axes": [{"axis": "-0.66 0.66 -0.36", "force_constant_eV/Å²": 9.49, "own_wavenumber_cm⁻¹": 484, "quartiles_cm⁻¹": [500, 500, 500]}, {"axis": "0.70 0.71 0.02", "force_constant_eV/Å²": 8.57, "own_wavenumber_cm⁻¹": 460, "quartiles_cm⁻¹": [470, 470, 470]}, {"axis": "-0.27 0.24 0.93", "force_constant_eV/Å²": 8.4, "own_wavenumber_cm⁻¹": 456, "quartiles_cm⁻¹": [470, 470, 470]}]}], "bonds_by_method_with_64_sites_and_one_k_point_Å": {"mean from B#1 to As#2, As#3, As#5 and As#4": {"r²SCAN": 2.169, "HSE06": 2.159, "PBEsol": 2.162, "RPBE": 2.159}}, "host_crystal": {"primitive_cell_Å": ["2.8340 -2.8341 0.0000", "-2.8340 0.0000 -2.8340", "2.8340 2.8341 0.0000"], "supercell_matrices": {"64 sites": [[2, 4, 2], [2, 0, 2], [2, 0, -2]]}}, "run_times": ["r²SCAN relaxation, force constants and local modes, in VASP, in the small cell, on a 2×2×2 k-mesh (63 atoms): 6,194 s on 32 vCPUs (Intel Xeon).", "r²SCAN relaxation and displacements, in VASP, in the small cell (63 atoms): 1,302 s on 32 vCPUs (Intel Xeon).", "HSE06 relaxation and displacements, in VASP, in the small cell (63 atoms): 2,884 s on 32 vCPUs (Intel Xeon).", "PBEsol relaxation and displacements, in VASP, in the small cell (63 atoms): 487 s on 32 vCPUs (Intel Xeon).", "RPBE relaxation and displacements, in VASP, in the small cell (63 atoms): 466 s on 32 vCPUs (Intel Xeon).", "r²SCAN single point at another spin, in VASP, in the small cell (63 atoms): 196 s on 16 vCPUs (AMD EPYC).", "r²SCAN single point at another spin, in VASP, in the small cell (63 atoms): 95 s on 32 vCPUs (Intel Xeon)."]}